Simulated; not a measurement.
{"material": "Pm-3m SrTiO₃(110) on I4mm Pb₂ZrTiO₆(110) [perovskite (100)]", "family": "junctions of semiconductors and insulators", "design": {"substrate": "Pb2ZrTiO6", "film": "SrTiO3", "fit": 1}, "method": "One abrupt interface between two stoichiometric slabs in vacuum, at 0 K, with the film strained to the substrate. Indices are on the axes of each space group's standard setting. Each crystal was relaxed beforehand in r²SCAN+rVV10 in VASP. The learned potential PET-MAD ranked its faces and endings, and with D3 chose the arrangement, and but for magnetic metals and some other magnets set the film's thinning and inner displacements and each slab's far face, which DFT holds as they are. r²SCAN+rVV10 in our DFT code (PAW, 480 eV, dipole correction) relaxed up to 6 Å on each side of the interface, and the same atoms of each slab alone, for up to three pairs of endings. The values are those of the pair with the highest work of separation less the cost of its two cuts, which is the potential's less what the bare slabs gain in DFT. Band edges are those of the unstrained bulk crystals in HSE06, plus any spin–orbit shift, lined up by the atoms' potentials in each slab's middle, and followed to the interface along any field there. The spin–orbit shifts of Pb₂ZrTiO₆ are HSE06's own, on that build. They're how far the whole zone's edges move, against the mean potential, when the coupling is turned on. The spin–orbit shifts of SrTiO₃ are from r²SCAN in VASP.", "check_against_measurements": {"summary": "The valence offsets were compared with published measurements on 103 pairs, whatever face was measured, and the conduction offsets on 40, many of them derived from measured gaps. They were 0.91 and 0.93 eV off (root mean square). Half of the valence offsets were within 0.38 eV, but 19 missed by over 1 eV, and the worst by 3.9 eV. Sorted afterwards, those with a face that is said to be made neutral by a partly filled plane, or with a warning of a field, did no better than predicting no change, and those with a gap of over 6 eV were about 1.2 eV off. The work and the dipole are unchecked. About a fifth of the library was added after this comparison: most of its magnets, ordered alloys and semimetals, every crystal of over 24 atoms, and those with Pr, Nd or a noble gas.", "properties": {"valence offset": {"bar": "missed, with a mean error in a change of 0.92 eV, against a bar of 0.35 and 1.76 for predicting no change", "least_change_taken_as_resolved": "0.95 eV"}, "conduction offset": {"bar": "missed, with a mean error in a change of 0.70 eV, against a bar of 0.35 and 1.42 for predicting no change", "least_change_taken_as_resolved": "0.95 eV"}}}, "known_limit": "Our DFT code often warns that a k-mesh, which is shifted off Γ, lacks the crystal's symmetry. For 107 bulk crystals with that warning, the HSE06 gaps were within 0.1 eV of VASP's. Its effect on the slabs is untested.", "warnings": ["Pb₂ZrTiO₆ is a small ordered cell, which stands for a crystal whose mixed atoms are usually disordered. Its gap and band edges may differ from a random one's by a few tenths of an eV.", "Nothing tests how far the two crystals would react in time, or whether this interface could be grown. Other faces, endings or oxygen contents can give very different values."], "caution": "Some of these results are doubtful; see the notes after them.", "substrate": {"formula": "Pb2ZrTiO6", "space_group": "I4mm", "lattice_lengths_A": [5.683, 5.683, 8.287], "face": "(110)", "cells_in_the_ending": 1, "outer_planes_before_relaxing": "ZrTiO₄, Pb₂O₂ at 2.0 Å", "on_the_relaxed_bare_face": "each element's outermost atom lies at a depth of 0.0 Å for O, 0.2 Å for Zr, 0.3 Å for Ti and 1.6 Å for Pb", "hse06_gap_eV": 3.11, "r2scan_rvv10_gap_without_spin_orbit_coupling_eV": 2.58, "spin_orbit_coupling_included": true, "bare_ionisation_energy_eV": 6.01, "bare_electron_affinity_eV": 2.9}, "film": {"formula": "SrTiO3", "space_group": "Pm-3m", "lattice_lengths_A": [3.902, 3.902, 3.902], "face": "(110)", "cells_in_the_ending": 1, "outer_planes_before_relaxing": "O, SrTiO at 1.4 Å, O₂ at 2.8 Å (the cut goes through a plane of O₂, and leaves it partly filled, with O)", "on_the_relaxed_bare_face": "each element's outermost atom lies at a depth of 0.0 Å for O, 1.0 Å for Ti and 1.1 Å for Sr", "note": "The lattice lengths are the unstrained crystal's, and the bare levels the strained film's.", "hse06_gap_eV": 3.34, "r2scan_rvv10_gap_without_spin_orbit_coupling_eV": 2.27, "spin_orbit_coupling_included": true, "bare_ionisation_energy_eV": 7.04, "bare_electron_affinity_eV": 3.71}, "fit": "3 cells of SrTiO₃(110) on 2 of Pb₂ZrTiO₆(110), with [1-10] along [1-11], in 66.6 Å² and 205 atoms; the film is strained by +5.0% and −1.8% in the plane and −0.7% along its normal", "values": {"valence_offset_eV": -1.73, "conduction_offset_eV": -1.51, "work_of_separation_J_per_m2": 1.32, "shortest_distance_across_A": 1.96, "interface_dipole_eV": -0.7, "alignment": "staggered (type II), with the lower conduction edge in SrTiO₃ and the higher valence edge in Pb₂ZrTiO₆"}, "standard_errors": {}, "definitions": {"valence_offset_eV": "The film's valence edge less the substrate's.", "conduction_offset_eV": "The film's conduction edge less the substrate's.", "work_of_separation_J_per_m2": "The energy to part the interface into two relaxed slabs, with the film still strained.", "shortest_distance_across_A": "The shortest distance between an atom of the substrate and one of the film.", "interface_dipole_eV": "How far joining raises the film's levels against the substrate's, from where a common vacuum level puts them."}, "search": ["the learned potential PET-MAD, with D3's dispersion, relaxed 32 placings of 2 pairs of endings, and has a work of separation of 1.41 J/m² for this one", "Pb₂ZrTiO₆ ends, before relaxing and in one cell of its face, in ZrTiO₄, Pb₂O₂ at 2.0 Å", "SrTiO₃ ends, before relaxing and in one cell of its face, in O, SrTiO at 1.4 Å, O₂ at 2.8 Å (the cut goes through a plane of O₂, and leaves it partly filled, with O)", "Pb₂ZrTiO₆'s indices are on its ordered cell's axes, and its (110) is the (100) face of its parent perovskite"], "other_endings": ["in the same DFT with Pb₂ZrTiO₆ ending in Pb₂O₂, ZrTiO₄ at 2.1 Å, which ranks 0.83 J/m² behind: valence offset −1.08 eV, conduction offset −0.86 eV, dipole +0.37 eV and work of separation 0.51 J/m², with a bare ionisation energy of 5.60 eV for Pb₂ZrTiO₆ and O–Pb nearest across (its joined cell's furthest atom, of O, moved 0.60 Å)"], "bonding": "shortest distance across 1.96 Å (O–Ti, the film's atom first); contacts within 1.17 times their covalent radii and 0.7 Å of both atoms' shortest: O–Ti 1.5 per nm² at 1.96 Å, O–Zr 3.0 per nm² at 2.16 Å, Sr–O 6.0 per nm² at 2.52–2.77 Å", "structure": {"cell_A": [[5.772, 0.0, 0.0], [-0.354, 11.539, 0.0], [0.0, 0.0, 51.84]], "symbols": "O Pb Pb O Zr Ti O O O O O Pb Pb O Zr Ti O O O O O Pb Pb O Zr Ti O O O O O Pb Pb O Zr Ti O O O O O Pb Pb O Zr Ti O O O O O Pb Pb O Zr Ti O O O O O Pb Pb O Zr Ti O O O O O Pb Pb O Zr Ti O O O O O Pb Pb O Zr Ti O O O O O Pb Pb O Zr Ti O O O O O Sr Ti O O O Sr Ti O O O Sr Ti O O O Sr Ti O O O Sr Ti O O O Sr Ti O O O Sr Ti O O O Sr Ti O O O Sr Ti O O O Sr Ti O O O Sr Ti O O O Sr Ti O O O Sr Ti O O O Sr Ti O O O Sr Ti O O O Sr Ti O O O Sr Ti O O O Sr Ti O O O Sr Ti O O O Sr Ti O O O Sr Ti O O", "substrate_atoms": 100, "positions_from_the_learned_potential_A": [[4.8, 1.56, 6.57], [4.1, 3.86, 6.67], [1.29, 1.42, 6.6], [1.71, 3.7, 6.7], [4.5, 1.13, 8.57], [1.47, 4.09, 8.52], [3.43, 2.86, 8.62], [-0.03, 5.16, 8.46], [2.82, 5.53, 8.49], [0.63, 2.26, 8.67], [1.75, 3.92, 10.53], [1.43, 1.33, 10.68], [4.19, 4.09, 10.63], [4.72, 1.11, 10.66], [1.51, 4.14, 12.61], [4.49, 1.24, 12.61], [0.11, 5.5, 12.61], [3.18, 2.52, 12.61], [0.28, 2.45, 12.61], [3.16, 5.42, 12.61], [4.69, 1.05, 14.56], [4.25, 4.28, 14.62], [1.45, 1.39, 14.62], [1.72, 3.93, 14.68], [4.48, 1.25, 16.63], [1.52, 4.12, 16.63], [3.08, 2.61, 16.63], [0.2, 5.4, 16.63], [3.07, 5.33, 16.63], [0.36, 2.53, 16.63], [1.72, 3.93, 18.58], [1.45, 1.39, 18.64], [4.25, 4.28, 18.64], [4.69, 1.05, 18.7], [1.55, 4.13, 20.6], [4.41, 1.18, 20.66], [0.09, 5.45, 20.72], [3.16, 2.5, 20.55], [0.26, 2.48, 20.71], [3.18, 5.4, 20.52], [4.53, 1.12, 22.61], [4.47, 4.3, 22.38], [1.27, 1.22, 22.56], [1.92, 3.98, 22.64], [4.36, 1.43, 24.64], [1.52, 4.05, 24.38], [2.86, 2.7, 25.0], [0.19, 5.4, 24.32], [2.82, 5.38, 24.95], [0.22, 2.68, 24.36], [4.62, 7.33, 6.57], [3.92, 9.63, 6.67], [1.12, 7.19, 6.6], [1.54, 9.47, 6.7], [4.32, 6.9, 8.57], [1.3, 9.86, 8.52], [3.26, 8.63, 8.62], [-0.21, 10.93, 8.46], [2.64, 11.3, 8.49], [0.45, 8.03, 8.67], [1.57, 9.69, 10.53], [1.26, 7.1, 10.68], [4.01, 9.86, 10.63], [4.54, 6.88, 10.66], [1.33, 9.91, 12.61], [4.32, 7.01, 12.61], [-0.07, 11.27, 12.61], [3.0, 8.28, 12.61], [0.1, 8.22, 12.61], [2.98, 11.19, 12.61], [4.51, 6.82, 14.56], [4.07, 10.05, 14.62], [1.27, 7.16, 14.62], [1.54, 9.7, 14.68], [4.31, 7.02, 16.63], [1.34, 9.89, 16.63], [2.9, 8.38, 16.63], [0.03, 11.17, 16.63], [2.9, 11.1, 16.63], [0.18, 8.3, 16.63], [1.54, 9.7, 18.58], [1.27, 7.16, 18.64], [4.07, 10.05, 18.64], [4.51, 6.82, 18.7], [1.35, 9.86, 20.71], [4.3, 7.08, 20.67], [-0.01, 11.3, 20.73], [2.97, 8.29, 20.6], [0.05, 8.24, 20.63], [2.95, 11.2, 20.54], [4.25, 6.76, 22.6], [4.08, 9.87, 23.21], [1.51, 7.2, 23.06], [1.59, 9.8, 22.81], [4.4, 6.77, 24.68], [1.23, 10.01, 24.72], [3.02, 8.28, 24.78], [-0.06, 11.23, 24.66], [2.86, 11.23, 24.85], [0.1, 8.37, 24.61], [4.53, 2.08, 45.27], [3.21, 4.0, 44.16], [0.18, 2.11, 44.28], [0.66, 4.02, 44.4], [2.21, 2.06, 42.9], [5.06, 2.1, 42.71], [0.43, 4.05, 41.43], [3.37, 2.1, 41.45], [3.47, 4.02, 41.45], [4.92, 2.1, 40.07], [2.04, 2.1, 40.07], [3.42, 4.02, 38.7], [0.6, 2.1, 38.7], [0.54, 4.02, 38.7], [2.04, 2.1, 37.33], [4.92, 2.1, 37.33], [0.54, 4.02, 35.96], [3.48, 2.1, 35.96], [3.42, 4.02, 35.96], [4.92, 2.1, 34.59], [2.04, 2.1, 34.59], [3.42, 4.02, 33.22], [0.6, 2.1, 33.22], [0.54, 4.02, 33.22], [2.02, 2.02, 31.75], [4.95, 2.07, 31.9], [0.53, 4.03, 30.64], [3.39, 2.16, 30.4], [3.39, 4.01, 30.66], [5.14, 2.31, 29.28], [2.3, 2.19, 28.88], [3.38, 4.03, 27.11], [0.37, 2.14, 27.82], [0.7, 4.02, 27.38], [4.76, 1.82, 26.7], [4.29, 9.77, 45.27], [3.33, 0.16, 44.16], [-0.06, 9.8, 44.28], [0.78, 0.17, 44.4], [1.97, 9.76, 42.9], [4.83, 9.79, 42.71], [0.55, 0.2, 41.43], [3.14, 9.8, 41.45], [3.58, 0.17, 41.45], [4.69, 9.79, 40.07], [1.8, 9.79, 40.07], [3.54, 0.17, 38.7], [0.36, 9.79, 38.7], [0.65, 0.17, 38.7], [1.8, 9.79, 37.33], [4.69, 9.79, 37.33], [0.65, 0.17, 35.96], [3.25, 9.79, 35.96], [3.54, 0.17, 35.96], [4.69, 9.79, 34.59], [1.8, 9.79, 34.59], [3.54, 0.17, 33.22], [0.36, 9.79, 33.22], [0.65, 0.17, 33.22], [1.97, 9.77, 31.93], [4.8, 9.78, 31.7], [0.55, 0.27, 30.56], [3.23, 9.8, 30.51], [3.65, 0.16, 30.36], [4.35, 9.76, 28.65], [1.56, 9.82, 29.38], [3.31, 0.09, 27.66], [0.37, 9.82, 28.02], [0.72, 0.24, 27.98], [1.53, 9.78, 26.63], [4.41, 5.92, 45.27], [3.09, 7.85, 44.16], [0.06, 5.96, 44.28], [0.54, 7.87, 44.4], [2.09, 5.91, 42.9], [4.94, 5.95, 42.71], [0.31, 7.89, 41.43], [3.25, 5.95, 41.45], [3.35, 7.86, 41.45], [4.81, 5.94, 40.07], [1.92, 5.94, 40.07], [3.3, 7.87, 38.7], [0.48, 5.94, 38.7], [0.42, 7.87, 38.7], [1.92, 5.94, 37.33], [4.81, 5.94, 37.33], [0.42, 7.87, 35.96], [3.36, 5.94, 35.96], [3.3, 7.87, 35.96], [4.81, 5.94, 34.59], [1.92, 5.94, 34.59], [3.3, 7.87, 33.22], [0.48, 5.94, 33.22], [0.42, 7.87, 33.22], [1.89, 6.0, 31.75], [4.82, 5.96, 31.91], [0.35, 7.8, 30.59], [3.28, 5.92, 30.39], [3.38, 7.86, 30.36], [5.03, 5.7, 29.3], [2.19, 5.8, 28.88], [3.01, 7.94, 27.56], [0.26, 5.92, 27.86], [0.54, 7.78, 28.04], [4.66, 6.22, 26.71]], "relaxed_positions_A": [[4.8, 1.56, 6.57], [4.1, 3.86, 6.67], [1.29, 1.42, 6.6], [1.71, 3.7, 6.7], [4.5, 1.13, 8.57], [1.47, 4.09, 8.52], [3.43, 2.86, 8.62], [-0.03, 5.16, 8.46], [2.82, 5.53, 8.49], [0.63, 2.26, 8.67], [1.75, 3.92, 10.53], [1.43, 1.33, 10.68], [4.19, 4.09, 10.63], [4.72, 1.11, 10.66], [1.51, 4.14, 12.61], [4.49, 1.24, 12.61], [0.11, 5.5, 12.61], [3.18, 2.52, 12.61], [0.28, 2.45, 12.61], [3.16, 5.42, 12.61], [4.69, 1.05, 14.56], [4.25, 4.28, 14.62], [1.45, 1.39, 14.62], [1.72, 3.93, 14.68], [4.48, 1.25, 16.63], [1.52, 4.12, 16.63], [3.08, 2.61, 16.63], [0.2, 5.4, 16.63], [3.07, 5.33, 16.63], [0.36, 2.53, 16.63], [1.72, 3.93, 18.58], [1.45, 1.39, 18.64], [4.25, 4.28, 18.64], [4.69, 1.05, 18.7], [1.54, 4.14, 20.6], [4.41, 1.18, 20.65], [0.09, 5.46, 20.75], [3.16, 2.51, 20.58], [0.24, 2.49, 20.73], [3.18, 5.4, 20.53], [4.53, 1.11, 22.62], [4.46, 4.27, 22.36], [1.27, 1.22, 22.55], [1.92, 3.99, 22.65], [4.35, 1.43, 24.62], [1.5, 4.05, 24.38], [2.84, 2.69, 25.03], [0.2, 5.42, 24.33], [2.83, 5.37, 24.98], [0.2, 2.69, 24.37], [4.62, 7.33, 6.57], [3.92, 9.63, 6.67], [1.12, 7.19, 6.6], [1.54, 9.47, 6.7], [4.32, 6.9, 8.57], [1.3, 9.86, 8.52], [3.26, 8.63, 8.62], [-0.21, 10.93, 8.46], [2.64, 11.3, 8.49], [0.45, 8.03, 8.67], [1.57, 9.69, 10.53], [1.26, 7.1, 10.68], [4.01, 9.86, 10.63], [4.54, 6.88, 10.66], [1.33, 9.91, 12.61], [4.32, 7.01, 12.61], [-0.07, 11.27, 12.61], [3.0, 8.28, 12.61], [0.1, 8.22, 12.61], [2.98, 11.19, 12.61], [4.51, 6.82, 14.56], [4.07, 10.05, 14.62], [1.27, 7.16, 14.62], [1.54, 9.7, 14.68], [4.31, 7.02, 16.63], [1.34, 9.89, 16.63], [2.9, 8.38, 16.63], [0.03, 11.17, 16.63], [2.9, 11.1, 16.63], [0.18, 8.3, 16.63], [1.54, 9.7, 18.58], [1.27, 7.16, 18.64], [4.07, 10.05, 18.64], [4.51, 6.82, 18.7], [1.35, 9.86, 20.69], [4.3, 7.07, 20.65], [-0.01, 11.31, 20.74], [2.96, 8.28, 20.6], [0.05, 8.24, 20.67], [2.94, 11.21, 20.55], [4.23, 6.77, 22.61], [4.09, 9.88, 23.2], [1.46, 7.18, 22.99], [1.62, 9.79, 22.81], [4.38, 6.76, 24.66], [1.25, 9.98, 24.7], [3.04, 8.29, 24.84], [-0.04, 11.23, 24.64], [2.88, 11.22, 24.88], [0.11, 8.38, 24.6], [4.54, 2.08, 45.25], [3.23, 4.01, 44.15], [0.19, 2.12, 44.26], [0.68, 4.03, 44.39], [2.22, 2.07, 42.88], [5.08, 2.11, 42.7], [0.44, 4.05, 41.41], [3.39, 2.11, 41.43], [3.48, 4.02, 41.44], [4.94, 2.1, 40.06], [2.06, 2.1, 40.06], [3.44, 4.03, 38.69], [0.61, 2.1, 38.69], [0.55, 4.03, 38.69], [2.06, 2.1, 37.32], [4.94, 2.1, 37.32], [0.55, 4.03, 35.95], [3.5, 2.1, 35.95], [3.44, 4.03, 35.95], [4.94, 2.1, 34.58], [2.06, 2.1, 34.58], [3.44, 4.03, 33.21], [0.61, 2.1, 33.21], [0.55, 4.03, 33.21], [2.03, 2.04, 31.76], [4.97, 2.07, 31.9], [0.56, 4.03, 30.59], [3.41, 2.16, 30.39], [3.4, 4.02, 30.65], [5.14, 2.29, 29.29], [2.3, 2.18, 28.9], [3.38, 4.02, 27.09], [0.35, 2.12, 27.81], [0.67, 4.03, 27.43], [4.73, 1.84, 26.71], [4.31, 9.78, 45.25], [3.35, 0.16, 44.15], [-0.04, 9.81, 44.26], [0.79, 0.18, 44.39], [1.99, 9.76, 42.88], [4.84, 9.8, 42.7], [0.56, 0.21, 41.41], [3.15, 9.8, 41.43], [3.6, 0.17, 41.44], [4.71, 9.8, 40.06], [1.82, 9.8, 40.06], [3.56, 0.18, 38.69], [0.38, 9.8, 38.69], [0.67, 0.18, 38.69], [1.82, 9.8, 37.32], [4.71, 9.8, 37.32], [0.67, 0.18, 35.95], [3.26, 9.8, 35.95], [3.56, 0.18, 35.95], [4.71, 9.8, 34.58], [1.82, 9.8, 34.58], [3.56, 0.18, 33.21], [0.38, 9.8, 33.21], [0.67, 0.18, 33.21], [1.97, 9.78, 31.92], [4.82, 9.78, 31.7], [0.58, 0.28, 30.55], [3.23, 9.8, 30.48], [3.65, 0.17, 30.39], [4.32, 9.77, 28.68], [1.55, 9.83, 29.38], [3.28, 0.09, 27.62], [0.36, 9.8, 28.01], [0.7, 0.24, 27.97], [1.52, 9.8, 26.63], [4.43, 5.93, 45.25], [3.11, 7.86, 44.15], [0.08, 5.96, 44.26], [0.56, 7.87, 44.39], [2.11, 5.92, 42.88], [4.96, 5.95, 42.7], [0.33, 7.9, 41.41], [3.27, 5.95, 41.43], [3.37, 7.87, 41.44], [4.82, 5.95, 40.06], [1.94, 5.95, 40.06], [3.32, 7.87, 38.69], [0.5, 5.95, 38.69], [0.44, 7.87, 38.69], [1.94, 5.95, 37.32], [4.82, 5.95, 37.32], [0.44, 7.87, 35.95], [3.38, 5.95, 35.95], [3.32, 7.87, 35.95], [4.82, 5.95, 34.58], [1.94, 5.95, 34.58], [3.32, 7.87, 33.21], [0.5, 5.95, 33.21], [0.44, 7.87, 33.21], [1.91, 6.0, 31.76], [4.84, 5.96, 31.91], [0.37, 7.8, 30.57], [3.3, 5.92, 30.38], [3.38, 7.86, 30.39], [5.03, 5.74, 29.32], [2.19, 5.84, 28.89], [3.0, 7.95, 27.52], [0.24, 5.93, 27.85], [0.52, 7.8, 28.03], [4.64, 6.21, 26.73]], "largest_force_eV_per_A": 0.02}, "notes_on_the_results": {"warnings": ["SrTiO₃'s bare levels, and so the dipole, are those of its partly filled plane, and may be far from a real surface's. So may the line-up, where the crystals hardly bond.", "The joined cell has rearranged, moving an atom of O in SrTiO₃ by 2.6 Å, and another search could end elsewhere.", "The comparison with measurements had no search of the whole zone, and took every spin–orbit shift from r²SCAN, so it doesn't test how the edges of Pb₂ZrTiO₆ are found here."]}, "run_times": ["structure search with the learned potential PET-MAD and D3 (205 atoms): 1,072 s on 16 vCPUs (AMD EPYC).", "r²SCAN+rVV10 potentials and edges of a bulk crystal in our DFT code, 2 runs (5 to 10 atoms): 4 to 7 s each on 16 vCPUs (AMD EPYC).", "HSE06 band edges of a bulk crystal in our DFT code, 2 runs (5 to 10 atoms): 5 to 39 s each on 16 vCPUs (Intel Xeon).", "r²SCAN+rVV10 relaxation of a slab in our DFT code, 5 runs (100 to 205 atoms): 101 to 1,529 s each on 16 vCPUs (AMD EPYC, Intel Xeon).", "r²SCAN+rVV10 single point of a slab in our DFT code, 5 runs (100 to 205 atoms): 55 to 288 s each on 16 vCPUs (AMD EPYC).", "HSE06 band edges of Pb₂ZrTiO₆, at listed points and over the zone, in our DFT code (10 atoms): 21 s on 16 vCPUs (AMD EPYC).", "HSE06 band edges of Pb₂ZrTiO₆ over the zone, without and with spin–orbit coupling, each started from r²SCAN, in our DFT code (10 atoms): 351 s on 16 vCPUs (Intel Xeon).", "HSE06 band edges of SrTiO₃, at listed points and over the zone, in our DFT code (5 atoms): 12 s on 16 vCPUs (Intel Xeon)."]}